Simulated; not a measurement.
{"series": "Adsorption of the hydrides of Si, P, S and Cl on β-Si₃N₄(10-10) with 4.5 NH₂ and 4.5 NH per nm², beyond DFT", "what_changes": "the element", "about": "These values are gathered from the members' own records, and the series may have further members that aren't given here. A pair of members is compared in the methods that have both. The methods disagree on it if two put it in opposite orders, each by more than any stated margin, and it's otherwise too close to tell if one is within that margin. Signs are counted likewise. A percentage is null where the mean size is within the margin. Agreement between methods doesn't show that they're right.", "quantities": [{"quantity": "adsorption energy, in eV", "methods_and_checks": ["Plane-wave PAW DFT, with one adsorbate in a periodic slab's cell. A learned potential proposed the poses, r²SCAN+rVV10 relaxed the best, and the other functionals took its lowest structure, which they relaxed again on metals and left as it was elsewhere, so another form may be lower in them. Each value is for the lowest structure found in which the adsorbate stays whole, counted from the clean slab and the free adsorbate, and is negative for binding. A member that reacted in every start, or in effect in its lowest structure, is missing. Reactions weren't searched for and no barrier was calculated, so a member with no remark on a lower product may be only metastable too. Members can also differ in their cell, as each one's coverage shows, and unlike surfaces in their slab's thickness and in how fully they're ended. The methods beyond DFT are single points on r²SCAN+rVV10's structures. The RPA takes the whole slab and PBEsol's orbitals, and rSE adds renormalised single excitations. A CCSD(T)-corrected value is RPA+rSE's on the slab, or failing that r²SCAN+rVV10's, plus CCSD(T)'s difference from it on a capped cluster."], "members": [{"member": "SiH4", "note": "0.8 per nm²; no bond to the surface; in r²SCAN+rVV10 its class is unchecked against measurements; in CCSD(T) its class is unchecked against measurements", "CCSD(T)-corrected": -0.26, "RPA+rSE": -0.28, "RPA": -0.19, "r²SCAN+rVV10": -0.29, "rev-vdW-DF2": -0.28, "RPBE-D3": -0.31, "HSE06-D3": -0.39, "ωB97M-V": -0.33}, {"member": "H2S", "note": "0.8 per nm²; hydrogen-bonded; in r²SCAN+rVV10 its class is unchecked against measurements; in CCSD(T) its class is unchecked against measurements", "CCSD(T)-corrected": -0.37, "RPA+rSE": -0.37, "RPA": -0.27, "r²SCAN+rVV10": -0.44, "rev-vdW-DF2": -0.44, "RPBE-D3": -0.47, "HSE06-D3": -0.52, "ωB97M-V": -0.38}, {"member": "HCl", "note": "0.8 per nm²; no bond to the surface; the search also met a lower product of a reaction, at -1.52 eV in r²SCAN+rVV10; in r²SCAN+rVV10 its class is unchecked against measurements; in CCSD(T) its class is unchecked against measurements", "CCSD(T)-corrected": -0.19, "RPA+rSE": -0.19, "RPA": -0.13, "r²SCAN+rVV10": -0.21, "rev-vdW-DF2": -0.21, "RPBE-D3": -0.22, "HSE06-D3": -0.25, "ωB97M-V": -0.22}], "agreement": {"margin": 0.05, "all methods": {"on_each_member's_sign": {"agree": 3, "disagree": 0}, "on_each_pair's_order": {"agree": 2, "disagree": 0, "too_close_to_tell": 1}}, "RPA+rSE against CCSD(T)-corrected": {"on_each_member's_sign": {"agree": 3, "disagree": 0}, "on_each_pair's_order": {"agree": 3, "disagree": 0}, "mean_difference": -0.00667, "mean_absolute_difference_as_percent_of_the_mean_size": 2.4, "mean_absolute_difference_in_changes_between_members_as_percent_of_their_mean_size": 11.1}, "RPA against CCSD(T)-corrected": {"on_each_member's_sign": {"agree": 3, "disagree": 0}, "on_each_pair's_order": {"agree": 3, "disagree": 0}, "mean_difference": 0.0767, "mean_absolute_difference_as_percent_of_the_mean_size": 28.0, "mean_absolute_difference_in_changes_between_members_as_percent_of_their_mean_size": 22.2}, "r²SCAN+rVV10 against CCSD(T)-corrected": {"on_each_member's_sign": {"agree": 3, "disagree": 0}, "on_each_pair's_order": {"agree": 3, "disagree": 0}, "mean_difference": -0.04, "mean_absolute_difference_as_percent_of_the_mean_size": 14.6, "mean_absolute_difference_in_changes_between_members_as_percent_of_their_mean_size": 27.8}, "rev-vdW-DF2 against CCSD(T)-corrected": {"on_each_member's_sign": {"agree": 3, "disagree": 0}, "on_each_pair's_order": {"agree": 3, "disagree": 0}, "mean_difference": -0.0367, "mean_absolute_difference_as_percent_of_the_mean_size": 13.4, "mean_absolute_difference_in_changes_between_members_as_percent_of_their_mean_size": 27.8}, "RPBE-D3 against CCSD(T)-corrected": {"on_each_member's_sign": {"agree": 3, "disagree": 0}, "on_each_pair's_order": {"agree": 3, "disagree": 0}, "mean_difference": -0.06, "mean_absolute_difference_as_percent_of_the_mean_size": 22.0, "mean_absolute_difference_in_changes_between_members_as_percent_of_their_mean_size": 38.9}, "HSE06-D3 against CCSD(T)-corrected": {"on_each_member's_sign": {"agree": 3, "disagree": 0}, "on_each_pair's_order": {"agree": 3, "disagree": 0}, "mean_difference": -0.113, "mean_absolute_difference_as_percent_of_the_mean_size": 41.5, "mean_absolute_difference_in_changes_between_members_as_percent_of_their_mean_size": 50.0}, "ωB97M-V against CCSD(T)-corrected": {"on_each_member's_sign": {"agree": 3, "disagree": 0}, "on_each_pair's_order": {"agree": 2, "disagree": 0, "too_close_to_tell": 1}, "mean_difference": -0.0367, "mean_absolute_difference_as_percent_of_the_mean_size": 13.4, "mean_absolute_difference_in_changes_between_members_as_percent_of_their_mean_size": 33.3}}}]}